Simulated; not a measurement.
{"property": "local vibrational modes of a defect", "host": "monoclinic HfO₂", "formula": "HfO2", "defect": "Ca on a site of Hf paired with S on a site of O", "symbol": "Ca_Hf–S_O", "charge": "+2", "space_group_of_the_host": "P2_1/c", "series": ["Local modes of S on a site of O paired with another defect, in monoclinic HfO₂", "Local modes of Ca_Hf–S_O in monoclinic HfO₂, by charge", "Local modes of Ca_Hf–S_O(+2) across hosts"], "method": "Every value is calculated by DFT, and not measured, in the plane-wave PAW program VASP 6.6.1, and is in the meta-GGA r²SCAN unless it's under another method's name. The cell has 96 sites, on the lattice of r²SCAN in our DFT code, with one mean-value k-point, a cutoff of 500 eV and the PAW files Ca_sv_GW, Hf_sv_GW, O_GW_new and S_GW. Its charge has a uniform background, and its forces no correction for that. Each run began with a rough one in PBEsol, from neutral atoms, whose mismatch in charge can set off a BRMIX warning there. The form and spin that it starts from were the lowest at this charge in HSE06, in a search of many sites, shapes and spins in our DFT code, on an earlier build, in which this charge is stable for some Fermi levels. That leaves out states whose carrier spreads into the host's bands. Such a search misses a lower form in about 4% of cases. r²SCAN relaxed that start, and moved the light atom (S#1) by ±0.02 Å along three axes. The other force constants began as the perfect supercell's in r²SCAN, with guessed springs for new bonds. Those that a local mode needs were then calculated, by further moves along it, until at least 95% of it lay along calculated moves. That analysis is by our own code. To compare methods, the screened hybrid HSE06 and the GGAs PBEsol and RPBE were each set to relax the defect in that cell, and to move one light atom there along its stiffest axis. All keep that one lattice. Each method's own would change its values. There is no dispersion term, spin–orbit coupling, temperature or zero-point expansion of the lattice.", "lab_check": "For modes of heavier atoms, r²SCAN passed a check against 45 measured lines in semiconductors, with none in an oxide. It found no mode for one. Its harmonic values of the rest were 2.0% off on average and 9% at worst, and its changes between defects in one host were 8% off, with the right sign in 269 of the 270 that were over 3%. HSE06 was about 2% off, and PBEsol and RPBE 3 to 4% too low. Over both H and heavier atoms, 45 isotope shifts were 4.6% off. Most of the measured lines were read in abstracts, reviews and tables, and no mode in a gap of the host's bands was among them.", "known_error": "In 95 defects in oxides, nitrides and other crystals with wide gaps, a cell of about twice this size changed local modes by 0.5% on average and 2.6% at most, but for one that relaxed otherwise. A 2×2×2 k-mesh changed those of about 120 defects by 0.2% on average and 3% at most. Harder PAW files at 950 eV changed 115 defects' modes by 0.5% on average and 7% at most. Moving every atom changed three defects' by at most 0.2%. A mode near a band's edge can count as local in one cell and not in another, and one can be missed if it's weakly localised, above all in a gap, or if it lies mostly on a displaced neighbour. Under 1,000 cm⁻¹ HSE06's values, which come from its forces, are now and then rough. ", "definitions": "A local mode here lies outside the perfect crystal's phonon bands (over 1% above their top, or in a gap and 2.5% clear of them), and has at least 30% of its kinetic energy on the light atoms and their neighbours. The defect's other atoms may have modes of their own, which are given apart, and only where they were calculated and lie over 2% above the bands. The point group is that of the atoms within about 3 Å of the defect, to 0.05 Å. Modes that it makes degenerate are given as one, at their mean, since the cell's shape and its k-points can split them, and can lower the point group too. Wavenumbers are harmonic unless they're called anharmonic, and are for each element's commonest isotope. Whether a mode shows in infrared absorption or Raman scattering isn't calculated. A light atom's force constants and own wavenumbers are with every other atom held, along its three principal axes, and aren't lines of a spectrum. Its quartiles are those of the wavenumbers among which its kinetic energy along that axis is shared once all atoms move. Inside the host's bands these are rough, since they rest mostly on the perfect crystal's force constants, and are no sharp lines. A small v is a vacancy.", "structure_in_r²SCAN": {"shape": "One S lies between the sites, with 2 O at 1.64 to 1.66 Å, 4 Hf at 2.47 to 3.25 Å and 1 Ca at 2.81 Å. One Ca lies on a 7-fold site of Hf, with 6 O at 2.13 to 2.34 Å and 1 S at 2.81 Å. A 3-fold site of O is empty, 3.24 Å from the S and 2.12 Å from the Ca. Those two atoms are 2.81 Å apart.", "point_group": "C1", "atoms_Å": {"S#1": "0.000 0.000 0.000", "O#2": "-0.203 1.410 0.810", "O#3": "0.092 0.569 -1.553", "Hf#4": "1.943 -0.585 -1.410", "Hf#5": "-1.821 -0.199 1.754", "Ca#6": "-1.358 2.240 -1.026", "Hf#7": "1.480 2.494 1.411", "Hf#8": "1.313 -2.701 1.237"}, "largest_force_left_eV/Å": 0.006}, "electrons_in_r²SCAN": {"net_spin_μB": 0, "least_gap_within_one_spin_at_the_k_point_eV": 3.78, "energies_of_other_net_spins_above_it_unrelaxed_eV": {"2 μB": 3.75}}, "top_of_the_host's_phonon_bands_in_r²SCAN": "820 cm⁻¹, from the force constants of a perfect cell of 144 sites. Those lack the long-range field of the longest longitudinal optical waves, which may lie higher, or in a gap. Without that field a gap among the optical bands can also close, and a mode in it then isn't listed.", "local_modes": "In r²SCAN none was found about S#1, whose motion is shared among the host's own modes, or only weakly localised.", "light_atoms_in_r²SCAN": [{"atom": "S#1", "neighbours_Å": {"O#2": 1.639, "O#3": 1.657, "Hf#4": 2.471, "Hf#5": 2.537, "Ca#6": 2.813, "Hf#7": 3.225, "Hf#8": 3.248}, "principal_axes": [{"axis": "-0.70 0.12 0.70", "force_constant_eV/Å²": 34.7, "own_wavenumber_cm⁻¹": 543, "quartiles_cm⁻¹": [400, 550, 630]}, {"axis": "0.23 0.97 0.06", "force_constant_eV/Å²": 26.8, "own_wavenumber_cm⁻¹": 477, "quartiles_cm⁻¹": [260, 360, 570]}, {"axis": "-0.68 0.20 -0.71", "force_constant_eV/Å²": 18.8, "own_wavenumber_cm⁻¹": 400, "quartiles_cm⁻¹": [220, 290, 450]}]}], "own_wavenumber_of_S#1_along_its_stiffest_axis": {"by_method_cm⁻¹": {"r²SCAN": 543, "HSE06": 560, "PBEsol": 525, "RPBE": 522}, "methods'_range_as_%_of_their_mean": 7.1}, "bonds_by_method_Å": {"mean from S#1 to O#2 and O#3": {"r²SCAN": 1.648, "HSE06": 1.626, "PBEsol": 1.669, "RPBE": 1.678}}, "host_crystal": {"primitive_cell_Å": ["5.1136 0.0000 -0.0068", "0.0000 5.1816 0.0000", "-0.8647 0.0000 5.2237"], "supercell_matrices": {"96 sites": [[0, 0, -2], [2, 0, 1], [-1, -2, 0]]}}, "run_times": ["r²SCAN relaxation, force constants and local modes, in VASP, in the small cell (96 atoms): 3,369 s on 16 vCPUs (Intel Xeon).", "HSE06 relaxation and displacements, in VASP, in the small cell (96 atoms): 6,404 s on 32 vCPUs (AMD EPYC).", "PBEsol relaxation and displacements, in VASP, in the small cell (96 atoms): 1,074 s on 16 vCPUs (Intel Xeon).", "RPBE relaxation and displacements, in VASP, in the small cell (96 atoms): 1,246 s on 16 vCPUs (Intel Xeon).", "r²SCAN single point at another spin, in VASP, in the small cell (96 atoms): 646 s on 32 vCPUs (AMD EPYC)."]}